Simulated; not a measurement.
{"material": "Pnma Cr₃C(010) on R-3m SrCN₂(11-20)", "family": "metals on semiconductors and insulators", "design": {"substrate": "SrCN2", "film": "Cr3C", "fit": 1}, "method": "One abrupt interface between two stoichiometric slabs in vacuum, at 0 K, with the film strained to the substrate. Indices are on the axes of each space group's standard setting. Each crystal was relaxed beforehand in r²SCAN+rVV10 in VASP. The learned potential PET-MAD ranked its faces and endings, and with D3 chose the arrangement, and but for magnetic metals and some other magnets set the film's thinning and inner displacements and each slab's far face, which DFT holds as they are. r²SCAN+rVV10 in our DFT code (PAW, 480 eV, dipole correction) relaxed up to 6 Å on each side of the interface, and the same atoms of each slab alone, for up to three pairs of endings. The values are those of the pair with the highest work of separation less the cost of its two cuts, which is the potential's less what the bare slabs gain in DFT. Band edges are those of the unstrained bulk crystals in HSE06, plus any spin–orbit shift from r²SCAN in VASP, lined up by the atoms' potentials in each slab's middle, and followed to the interface along any field there.", "check_against_measurements": {"summary": "The barriers were compared with published measurements on 249 pairs, whatever face was measured and with a pair's two barriers related by its measured gap, and were 0.45 eV off for electrons and 0.53 for holes (root mean square), with the largest misses on wide gaps. Their differences between two substrates under one metal beat predicting none, though for electrons only narrowly without the gaps of over 5 eV, but those between two metals on one substrate didn't: they were 0.44 eV off against 0.38, though 70% of those measured at 0.2 eV or more had the right sign. The works were compared with those of 62 pairs, mostly from liquid drops on ceramics or glass and then raised by 28% (the median by which the solid metals' calculated surface energies exceed their liquids' measured surface tensions), and were 0.76 J/m² too high on average, most of all on nitrides, SiC and diamond, and their differences were worse than predicting none (1.04 against 0.54 J/m²). The dipole is unchecked. Where two metals' barriers were calculated to differ by 0.65 eV or more, the measured difference was typically a third of that, so a ranking of metals is the calculation's, and may not hold in real contacts. The 25 electron barriers that were calculated at 0.6 eV or less, with 1.5 eV or more for holes, were 0.5 eV too low on average. About a fifth of the library was added after this comparison: most of its magnets, ordered alloys and semimetals, every crystal of over 24 atoms, and those with Pr, Nd or a noble gas. Eleven electron barriers with those metals, seven of them Cr's, were then 0.77 eV off, or 0.43 without Cr on BN, which was 2.2 eV too low. Three more were stopped unfinished.", "properties": {"electron barrier": {"bar": "missed, with an error in a change of substrate of 0.63 eV, against a bar of 0.40 and 1.31 for predicting no change", "least_change_taken_as_resolved": "0.65 eV"}, "hole barrier": {"bar": "missed, with an error in a change of substrate of 0.80 eV, against a bar of 0.40 and 1.71 for predicting no change", "least_change_taken_as_resolved": "0.8 eV"}}, "failed": {"a barrier's change between two metals on one substrate": "an error of 0.44 eV, against a bar of 0.40 and 0.38 for predicting no change", "work of separation": "an error in a change of 1.04 J/m², against a bar of 0.45 and 0.54 for predicting no change"}}, "known_limit": "Against measurements of liquid metals on crystals with a gap, this method's works of separation did worse than predicting no change. They are those of ideal, clean faces, and can be many times the measured ones, above all on diamond, SiC and nitrides. Our DFT code often warns that a k-mesh, which is shifted off Γ, lacks the crystal's symmetry. For 107 bulk crystals with that warning, the HSE06 gaps were within 0.1 eV of VASP's. Its effect on the slabs is untested.", "warnings": ["Nothing tests how far the two crystals would react in time, or whether this interface could be grown. Other faces, endings or oxygen contents can give very different values."], "caution": "Some of these results are doubtful; see the notes after them.", "substrate": {"formula": "SrCN2", "space_group": "R-3m", "lattice_lengths_A": [3.952, 3.952, 15.122], "face": "(11-20)", "cells_in_the_ending": 1, "outer_planes_before_relaxing": "SrCN₂, SrCN₂ at 2.0 Å", "on_the_relaxed_bare_face": "each element's outermost atom lies at a depth of 0.0 Å for N, 0.0 Å for C and 0.1 Å for Sr", "hse06_gap_eV": 4.41, "r2scan_rvv10_gap_without_spin_orbit_coupling_eV": 3.46, "spin_orbit_coupling_included": true, "bare_ionisation_energy_eV": 4.82, "bare_electron_affinity_eV": 0.41}, "film": {"formula": "Cr3C", "space_group": "Pnma", "lattice_lengths_A": [5.187, 6.558, 4.47], "face": "(010)", "cells_in_the_ending": 1, "outer_planes_before_relaxing": "Cr₂, Cr₂ at 0.7 Å, Cr₂C₂ at 2.0 Å", "on_the_relaxed_bare_face": "each element's outermost atom lies at a depth of 0.0 Å for Cr and 1.9 Å for C", "note": "The lattice lengths are the unstrained crystal's, and the bare levels the strained film's.", "bare_work_function_eV": 4.39}, "fit": "3 cells of Cr₃C(010) on 2 of SrCN₂(11-20), with [10-1] along [1-100], in 69.0 Å² and 176 atoms; the film is strained by +1.5% and −2.3% in the plane and +0.2% along its normal", "values": {"electron_barrier_eV": 1.35, "hole_barrier_eV": 3.06, "work_of_separation_J_per_m2": 1.84, "shortest_distance_across_A": 1.92, "interface_dipole_eV": 2.63}, "standard_errors": {}, "definitions": {"electron_barrier_eV": "The substrate's conduction edge less the Fermi level.", "hole_barrier_eV": "The Fermi level less the substrate's valence edge.", "work_of_separation_J_per_m2": "The energy to part the interface into two relaxed slabs, with the film still strained.", "shortest_distance_across_A": "The shortest distance between an atom of the substrate and one of the film.", "interface_dipole_eV": "How far joining raises the film's levels against the substrate's, from where a common vacuum level puts them."}, "search": ["the learned potential PET-MAD, with D3's dispersion, relaxed 30 placings of 3 pairs of endings, and has a work of separation of 1.90 J/m² for this one", "SrCN₂ ends, before relaxing and in one cell of its face, in SrCN₂, SrCN₂ at 2.0 Å", "Cr₃C ends, before relaxing and in one cell of its face, in Cr₂, Cr₂ at 0.7 Å, Cr₂C₂ at 2.0 Å"], "other_endings": ["in the same DFT with Cr₃C ending in Cr₂, Cr₂C₂ at 1.3 Å, Cr₂ at 2.6 Å, which ranks 0.39 J/m² behind: electron barrier 1.39 eV, hole barrier 3.02 eV, dipole +2.50 eV and work of separation 1.69 J/m², with a bare work function of 4.30 eV for Cr₃C and Cr–N nearest across (its joined cell's furthest atom, of N, moved 1.24 Å; less sure, for a rearranged joined cell)", "in the same DFT with Cr₃C ending in Cr₂C₂, Cr₂ at 1.3 Å, Cr₂ at 2.0 Å, which ranks 0.68 J/m² behind: electron barrier 1.51 eV, hole barrier 2.89 eV, dipole +2.12 eV and work of separation 1.20 J/m², with a bare work function of 4.04 eV for Cr₃C and Cr–N nearest across (its joined cell's furthest atom, of N, moved 1.42 Å; less sure, for a rearranged joined cell)"], "bonding": "shortest distance across 1.92 Å (Cr–N, the film's atom first); contacts within 1.17 times their covalent radii and 0.7 Å of both atoms' shortest: Cr–N 10.1 per nm² at 1.92–2.23 Å, Cr–C 8.7 per nm² at 1.97–2.29 Å, Cr–Sr 4.3 per nm² at 3.20–3.47 Å", "structure": {"cell_A": [[-2.823, 6.236, 0.0], [-8.243, -6.236, 0.0], [0.0, 0.0, 44.8]], "symbols": "Sr C N N Sr C N N Sr C N N Sr C N N Sr C N N Sr C N N Sr C N N Sr C N N Sr C N N Sr C N N Sr C N N Sr C N N Sr C N N Sr C N N Sr C N N Sr C N N Sr C N N Sr C N N Sr C N N Sr C N N Cr Cr C C Cr Cr Cr Cr Cr Cr C C Cr Cr Cr Cr Cr Cr C C Cr Cr Cr Cr Cr Cr C C Cr Cr Cr Cr Cr Cr C C Cr Cr Cr Cr Cr Cr C C Cr Cr Cr Cr Cr Cr C C Cr Cr Cr Cr Cr Cr C C Cr Cr Cr Cr Cr Cr C C Cr Cr Cr Cr Cr Cr C C Cr Cr Cr Cr Cr Cr C C Cr Cr Cr Cr Cr Cr C C Cr Cr Cr Cr", "substrate_atoms": 80, "positions_from_the_learned_potential_A": [[-9.63, -3.11, 6.73], [-2.75, 0.01, 6.64], [-1.73, 0.7, 6.65], [-9.29, -0.68, 6.67], [-11.06, 0.0, 8.45], [-6.87, -3.12, 8.56], [-3.05, 3.63, 8.54], [-7.99, -3.63, 8.56], [-9.65, -3.12, 10.55], [-2.76, -0.0, 10.5], [-1.64, 0.5, 10.5], [-9.42, -0.5, 10.51], [-8.24, -6.24, 12.5], [-6.89, -3.12, 12.5], [-3.06, 3.63, 12.5], [-8.01, -3.63, 12.5], [-1.41, 3.12, 14.48], [-2.77, 0.0, 14.48], [-1.64, 0.51, 14.48], [-9.42, -0.51, 14.48], [-0.0, 0.0, 16.45], [-6.89, -3.12, 16.45], [-3.06, 3.63, 16.45], [-8.01, -3.63, 16.45], [-1.41, 3.12, 18.43], [-2.77, 0.0, 18.43], [-1.64, 0.51, 18.43], [-9.42, -0.51, 18.43], [-8.24, -6.15, 20.33], [-6.92, -3.12, 20.55], [-3.12, 3.73, 20.46], [-8.08, -3.51, 20.57], [-1.55, 3.29, 22.45], [-2.74, -0.02, 22.26], [-1.75, 0.7, 22.27], [-9.4, -0.38, 22.37], [-5.29, -0.37, 24.19], [-3.79, 3.05, 25.71], [-3.45, 4.25, 25.1], [-8.16, -3.29, 24.42], [-6.92, 3.13, 6.73], [-8.28, 0.01, 6.64], [-7.27, 0.7, 6.65], [-3.76, -0.68, 6.67], [-5.52, 0.0, 8.45], [-4.16, 3.12, 8.56], [-5.76, -2.6, 8.54], [-5.28, 2.61, 8.56], [-6.94, 3.12, 10.55], [-8.3, -0.0, 10.5], [-7.17, 0.5, 10.5], [-3.89, -0.5, 10.51], [-5.53, 0.0, 12.5], [-4.18, 3.12, 12.5], [-5.77, -2.61, 12.5], [-5.3, 2.61, 12.5], [-4.12, -3.12, 14.48], [-8.3, 0.0, 14.48], [-7.18, 0.51, 14.48], [-3.89, -0.51, 14.48], [-5.53, 0.0, 16.45], [-4.18, 3.12, 16.45], [-5.77, -2.61, 16.45], [-5.3, 2.61, 16.45], [-4.12, -3.12, 18.43], [-8.3, 0.0, 18.43], [-7.18, 0.51, 18.43], [-3.89, -0.51, 18.43], [-5.53, -0.09, 20.34], [-4.19, 3.12, 20.46], [-5.75, -2.72, 20.52], [-5.26, 2.51, 20.48], [-6.91, 2.94, 22.38], [-8.23, -0.02, 22.42], [-7.06, 0.35, 22.47], [-3.74, -0.73, 22.24], [-8.28, -5.86, 24.09], [-6.94, -3.08, 24.75], [-5.71, -2.96, 24.38], [-4.74, 2.02, 25.43], [-1.78, 1.43, 38.15], [-7.33, -4.98, 38.16], [-6.93, -2.15, 38.12], [-8.2, 1.3, 38.12], [-5.66, -3.29, 37.15], [-8.32, -3.05, 37.14], [-8.56, -5.39, 36.24], [-8.75, 0.56, 36.25], [-7.17, 2.33, 35.06], [-6.98, -3.62, 35.05], [-10.14, -0.2, 35.01], [-8.95, -3.83, 35.02], [-8.73, 0.58, 33.75], [-8.6, -5.42, 33.76], [-8.35, -3.0, 33.01], [-5.66, -3.25, 33.01], [-1.66, 1.49, 31.74], [-7.28, -5.01, 31.74], [-6.93, -2.26, 31.74], [-8.11, 1.43, 31.73], [-5.67, -3.24, 30.5], [-8.33, -2.99, 30.49], [-8.58, -5.37, 29.71], [-8.75, 0.64, 29.7], [-7.18, 2.37, 28.4], [-6.95, -3.62, 28.42], [-10.14, -0.11, 28.46], [-8.91, -3.75, 28.52], [-8.8, 0.68, 27.19], [-0.48, 0.85, 27.27], [-8.26, -3.31, 26.4], [-5.59, -3.0, 26.31], [-6.41, 3.51, 38.15], [-3.72, 3.33, 38.16], [-0.5, -0.07, 38.12], [-1.76, 3.38, 38.12], [-10.29, -1.21, 37.15], [-1.89, -0.97, 37.14], [-4.95, 2.92, 36.24], [-2.31, 2.63, 36.25], [-8.98, -1.83, 35.06], [-3.37, 4.7, 35.05], [-3.71, 1.88, 35.01], [-2.52, -1.75, 35.02], [-2.3, 2.66, 33.75], [-4.99, 2.9, 33.76], [-1.91, -0.92, 33.01], [-10.29, -1.17, 33.01], [-6.29, 3.57, 31.74], [-3.67, 3.31, 31.74], [-0.49, -0.18, 31.74], [-1.68, 3.5, 31.73], [-10.29, -1.15, 30.49], [-1.9, -0.92, 30.51], [-4.99, 2.92, 29.76], [-2.29, 2.71, 29.73], [-8.95, -1.76, 28.37], [-3.37, 4.73, 28.46], [-3.7, 1.9, 28.56], [-2.56, -1.77, 28.48], [-2.28, 2.69, 27.27], [-4.92, 2.88, 27.3], [-1.86, -1.18, 26.41], [-10.44, -1.17, 26.6], [-8.22, -0.65, 38.15], [-5.52, -0.83, 38.16], [-5.13, 2.01, 38.12], [-3.57, -0.78, 38.12], [-3.86, 0.87, 37.15], [-6.52, 1.1, 37.14], [-6.76, -1.24, 36.24], [-4.12, -1.52, 36.25], [-2.54, 0.25, 35.06], [-5.17, 0.54, 35.05], [-5.51, -2.28, 35.01], [-7.15, 0.32, 35.02], [-4.1, -1.5, 33.75], [-6.8, -1.26, 33.76], [-6.54, 1.16, 33.01], [-3.85, 0.91, 33.01], [-8.1, -0.59, 31.74], [-5.47, -0.85, 31.74], [-5.12, 1.9, 31.74], [-3.48, -0.65, 31.73], [-3.86, 0.91, 30.51], [-6.53, 1.15, 30.48], [-6.78, -1.22, 29.68], [-4.14, -1.47, 29.72], [-2.54, 0.24, 28.51], [-5.18, 0.53, 28.38], [-5.52, -2.22, 28.43], [-7.22, 0.33, 28.44], [-4.11, -1.43, 27.21], [-6.85, -1.23, 27.22], [-6.42, 1.23, 26.61], [-3.43, 0.94, 26.46]], "relaxed_positions_A": [[-9.63, -3.11, 6.73], [-2.75, 0.01, 6.64], [-1.73, 0.7, 6.65], [-9.29, -0.68, 6.67], [-11.06, 0.0, 8.45], [-6.87, -3.12, 8.56], [-3.05, 3.63, 8.54], [-7.99, -3.63, 8.56], [-9.65, -3.12, 10.55], [-2.76, -0.0, 10.5], [-1.64, 0.5, 10.5], [-9.42, -0.5, 10.51], [-8.24, -6.24, 12.5], [-6.89, -3.12, 12.5], [-3.06, 3.63, 12.5], [-8.01, -3.63, 12.5], [-1.41, 3.12, 14.48], [-2.77, 0.0, 14.48], [-1.64, 0.51, 14.48], [-9.42, -0.51, 14.48], [0.0, 0.0, 16.45], [-6.89, -3.12, 16.45], [-3.06, 3.63, 16.45], [-8.01, -3.63, 16.45], [-1.41, 3.12, 18.43], [-2.77, 0.0, 18.43], [-1.64, 0.51, 18.43], [-9.42, -0.51, 18.43], [-8.23, -6.12, 20.35], [-6.89, -3.11, 20.52], [-3.11, 3.75, 20.43], [-8.06, -3.48, 20.52], [-1.61, 3.32, 22.56], [-2.78, 0.03, 22.17], [-1.79, 0.75, 22.15], [-9.43, -0.37, 22.31], [-5.37, -0.37, 24.13], [-3.83, 3.05, 25.56], [-3.5, 4.23, 24.89], [-8.07, -3.37, 24.34], [-6.92, 3.13, 6.73], [-8.28, 0.01, 6.64], [-7.27, 0.7, 6.65], [-3.76, -0.68, 6.67], [-5.52, 0.0, 8.45], [-4.16, 3.12, 8.56], [-5.76, -2.6, 8.54], [-5.28, 2.61, 8.56], [-6.94, 3.12, 10.55], [-8.3, -0.0, 10.5], [-7.17, 0.5, 10.5], [-3.89, -0.5, 10.51], [-5.53, 0.0, 12.5], [-4.18, 3.12, 12.5], [-5.77, -2.61, 12.5], [-5.3, 2.61, 12.5], [-4.12, -3.12, 14.48], [-8.3, 0.0, 14.48], [-7.18, 0.51, 14.48], [-3.89, -0.51, 14.48], [-5.53, 0.0, 16.45], [-4.18, 3.12, 16.45], [-5.77, -2.61, 16.45], [-5.3, 2.61, 16.45], [-4.12, -3.12, 18.43], [-8.3, 0.0, 18.43], [-7.18, 0.51, 18.43], [-3.89, -0.51, 18.43], [-5.54, -0.1, 20.35], [-4.17, 3.13, 20.41], [-5.71, -2.75, 20.51], [-5.23, 2.5, 20.39], [-6.79, 2.97, 22.44], [-8.26, 0.01, 22.34], [-7.09, 0.39, 22.36], [-3.78, -0.69, 22.17], [-8.37, -5.89, 24.02], [-6.85, -3.13, 24.71], [-5.63, -2.93, 24.31], [-4.78, 1.98, 25.29], [-1.79, 1.42, 38.08], [-7.34, -4.99, 38.08], [-6.94, -2.15, 38.04], [-8.2, 1.29, 38.04], [-5.67, -3.29, 37.07], [-8.33, -3.06, 37.07], [-8.57, -5.4, 36.17], [-8.76, 0.55, 36.17], [-7.18, 2.32, 34.99], [-6.98, -3.62, 34.97], [-10.15, -0.2, 34.93], [-8.96, -3.84, 34.94], [-8.74, 0.57, 33.68], [-8.61, -5.42, 33.68], [-8.35, -3.01, 32.93], [-5.67, -3.25, 32.93], [-1.67, 1.48, 31.66], [-7.29, -5.01, 31.66], [-6.93, -2.27, 31.66], [-8.12, 1.42, 31.66], [-5.69, -3.27, 30.4], [-8.33, -2.99, 30.4], [-8.54, -5.37, 29.6], [-8.74, 0.59, 29.61], [-7.15, 2.35, 28.31], [-6.93, -3.64, 28.3], [-10.13, -0.17, 28.38], [-8.91, -3.76, 28.42], [-8.77, 0.63, 27.11], [-0.44, 0.84, 27.17], [-8.2, -3.39, 26.3], [-5.48, -3.02, 26.22], [-6.42, 3.5, 38.08], [-3.72, 3.33, 38.08], [-0.5, -0.07, 38.04], [-1.76, 3.37, 38.04], [-10.3, -1.21, 37.07], [-1.89, -0.98, 37.07], [-4.96, 2.92, 36.17], [-2.32, 2.63, 36.17], [-8.98, -1.84, 34.99], [-3.37, 4.69, 34.97], [-3.71, 1.88, 34.93], [-2.52, -1.76, 34.94], [-2.3, 2.65, 33.68], [-4.99, 2.89, 33.68], [-1.92, -0.93, 32.93], [-10.3, -1.17, 32.93], [-6.3, 3.56, 31.66], [-3.67, 3.3, 31.66], [-0.5, -0.19, 31.66], [-1.68, 3.5, 31.66], [-10.3, -1.18, 30.38], [-1.91, -0.9, 30.41], [-4.95, 2.94, 29.66], [-2.28, 2.69, 29.63], [-8.92, -1.8, 28.23], [-3.37, 4.7, 28.36], [-3.69, 1.92, 28.43], [-2.56, -1.78, 28.39], [-2.27, 2.68, 27.14], [-4.98, 2.88, 27.15], [-1.9, -1.22, 26.32], [-10.5, -1.24, 26.49], [-8.23, -0.65, 38.08], [-5.53, -0.83, 38.08], [-5.13, 2.01, 38.04], [-3.57, -0.78, 38.04], [-3.86, 0.87, 37.07], [-6.52, 1.1, 37.07], [-6.76, -1.24, 36.17], [-4.13, -1.53, 36.17], [-2.55, 0.24, 34.99], [-5.18, 0.53, 34.97], [-5.52, -2.28, 34.93], [-7.15, 0.32, 34.94], [-4.11, -1.51, 33.68], [-6.8, -1.26, 33.68], [-6.55, 1.15, 32.93], [-3.86, 0.91, 32.93], [-8.11, -0.6, 31.66], [-5.48, -0.86, 31.66], [-5.13, 1.89, 31.66], [-3.49, -0.66, 31.66], [-3.89, 0.9, 30.41], [-6.53, 1.17, 30.39], [-6.76, -1.23, 29.61], [-4.13, -1.5, 29.63], [-2.52, 0.23, 28.38], [-5.14, 0.55, 28.32], [-5.52, -2.26, 28.38], [-7.18, 0.32, 28.4], [-4.14, -1.37, 27.14], [-6.82, -1.25, 27.16], [-6.44, 1.15, 26.52], [-3.41, 1.03, 26.35]], "largest_force_eV_per_A": 0.06}, "notes_on_the_results": {"warnings": ["The joined cell has rearranged, moving an atom of C in SrCN₂ by 1.2 Å, and another search could end elsewhere."]}, "run_times": ["structure search with the learned potential PET-MAD and D3 (176 atoms): 448 s on 16 vCPUs (Intel Xeon).", "r²SCAN+rVV10 potentials and edges of a bulk crystal in our DFT code (4 atoms): 8 s on 16 vCPUs (AMD EPYC).", "HSE06 band edges of a bulk crystal in our DFT code (4 atoms): 6 s on 16 vCPUs (AMD EPYC).", "r²SCAN+rVV10 relaxation of a slab in our DFT code, 7 runs (80 to 176 atoms): 63 to 1,345 s each on 16 vCPUs (AMD EPYC).", "r²SCAN+rVV10 single point of a slab in our DFT code, 7 runs (80 to 176 atoms): 64 to 588 s each on 16 vCPUs (AMD EPYC)."]}